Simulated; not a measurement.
{"material": "Ia-3 Sc₂O₃(110) on Ia-3 Lu₂O₃(110)", "family": "junctions of semiconductors and insulators", "design": {"substrate": "Lu2O3", "film": "Sc2O3", "fit": 1}, "method": "One abrupt interface between two stoichiometric slabs in vacuum, at 0 K, with the film strained to the substrate. Indices are on the axes of each space group's standard setting. Each crystal was relaxed beforehand in r²SCAN+rVV10 in VASP. The learned potential PET-MAD ranked its faces and endings, and with D3 chose the arrangement, and but for magnetic metals and some other magnets set the film's thinning and inner displacements and each slab's far face, which DFT holds as they are. r²SCAN+rVV10 in our DFT code (PAW, 480 eV, dipole correction) relaxed up to 6 Å on each side of the interface, and the same atoms of each slab alone, for up to three pairs of endings. The values are those of the pair with the highest work of separation less the cost of its two cuts, which is the potential's less what the bare slabs gain in DFT. Band edges are those of the unstrained bulk crystals in HSE06, plus any spin–orbit shift from r²SCAN in VASP, lined up by the atoms' potentials in each slab's middle, and followed to the interface along any field there.", "check_against_measurements": {"summary": "The valence offsets were compared with published measurements on 103 pairs, whatever face was measured, and the conduction offsets on 40, many of them derived from measured gaps. They were 0.91 and 0.93 eV off (root mean square). Half of the valence offsets were within 0.38 eV, but 19 missed by over 1 eV, and the worst by 3.9 eV. Sorted afterwards, those with a face that is said to be made neutral by a partly filled plane, or with a warning of a field, did no better than predicting no change, and those with a gap of over 6 eV were about 1.2 eV off. The work and the dipole are unchecked. About a fifth of the library was added after this comparison: most of its magnets, ordered alloys and semimetals, every crystal of over 24 atoms, and those with Pr, Nd or a noble gas.", "properties": {"valence offset": {"bar": "missed, with a mean error in a change of 0.92 eV, against a bar of 0.35 and 1.76 for predicting no change", "least_change_taken_as_resolved": "0.95 eV"}, "conduction offset": {"bar": "missed, with a mean error in a change of 0.70 eV, against a bar of 0.35 and 1.42 for predicting no change", "least_change_taken_as_resolved": "0.95 eV"}}}, "warnings": ["The 4f electrons of Lu are held in the core, as for a trivalent atom, by pslibrary's PAW files with an added f projector that was set by agreement with VASP.", "Only those faces of Lu₂O₃ that have small cells were tried, so it may have one of lower energy.", "Only those faces of Sc₂O₃ that have small cells were tried, so it may have one of lower energy.", "Nothing tests how far the two crystals would react in time, or whether this interface could be grown. Other faces, endings or oxygen contents can give very different values."], "caution": "Some of these results are doubtful; see the notes after them.", "substrate": {"formula": "Lu2O3", "space_group": "Ia-3", "face": "(110)", "cells_in_the_ending": 1, "outer_planes_before_relaxing": "Lu₃O₃, LuO₃ at 0.4 Å, LuO₃ at 1.8 Å, Lu₃O₂ at 2.2 Å", "on_the_relaxed_bare_face": "each element's outermost atom lies at a depth of 0.0 Å for O and 0.1 Å for Lu", "hse06_gap_eV": 5.72, "r2scan_rvv10_gap_without_spin_orbit_coupling_eV": 4.64, "spin_orbit_coupling_included": true, "bare_ionisation_energy_eV": 6.0, "bare_electron_affinity_eV": 0.29}, "film": {"formula": "Sc2O3", "space_group": "Ia-3", "face": "(110)", "cells_in_the_ending": 1, "outer_planes_before_relaxing": "ScO₃, Sc₃O₂ at 0.4 Å, O at 0.6 Å, Sc₃O₃ at 2.0 Å", "on_the_relaxed_bare_face": "each element's outermost atom lies at a depth of 0.0 Å for O and 0.3 Å for Sc", "note": "The lattice lengths are the unstrained crystal's, and the bare levels the strained film's.", "hse06_gap_eV": 5.69, "r2scan_rvv10_gap_without_spin_orbit_coupling_eV": 4.42, "spin_orbit_coupling_included": false, "bare_ionisation_energy_eV": 6.7, "bare_electron_affinity_eV": 1.01}, "fit": "1 cell of Sc₂O₃(110) on 1 of Lu₂O₃(110), with [1-1-1] along [1-1-1], in 74.1 Å² and 220 atoms; the film is strained by +4.0% and +4.0% in the plane and −2.7% along its normal", "values": {"valence_offset_eV": 0.05, "conduction_offset_eV": 0.02, "work_of_separation_J_per_m2": 3.33, "shortest_distance_across_A": 2.08, "interface_dipole_eV": 0.74, "alignment": "between types I and II, as the two conduction edges are nearly level"}, "standard_errors": {"work_of_separation_J_per_m2": 0.02, "valence_offset_eV": 0.01, "conduction_offset_eV": 0.01, "interface_dipole_eV": 0.15}, "definitions": {"valence_offset_eV": "The film's valence edge less the substrate's.", "conduction_offset_eV": "The film's conduction edge less the substrate's.", "work_of_separation_J_per_m2": "The energy to part the interface into two relaxed slabs, with the film still strained.", "shortest_distance_across_A": "The shortest distance between an atom of the substrate and one of the film.", "interface_dipole_eV": "How far joining raises the film's levels against the substrate's, from where a common vacuum level puts them.", "standard_errors": "Rough allowances for tied endings, a field in a slab, charge in r²SCAN's bands or a semimetal's gap on the k-mesh. They aren't statistical, and leave out the method's own error."}, "search": ["the learned potential PET-MAD, with D3's dispersion, relaxed 128 placings of 4 pairs of endings, and has a work of separation of 3.30 J/m² for this one", "Lu₂O₃ ends, before relaxing and in one cell of its face, in Lu₃O₃, LuO₃ at 0.4 Å, LuO₃ at 1.8 Å, Lu₃O₂ at 2.2 Å", "Sc₂O₃ ends, before relaxing and in one cell of its face, in ScO₃, Sc₃O₂ at 0.4 Å, O at 0.6 Å, Sc₃O₃ at 2.0 Å"], "other_endings": ["in the same DFT with Lu₂O₃ ending in LuO₃, Lu₃O₂ at 0.4 Å, O at 0.6 Å, Lu₃O₃ at 2.0 Å and Sc₂O₃ ending in Sc₃O₃, ScO₃ at 0.4 Å, ScO₃ at 1.8 Å, Sc₃O₂ at 2.1 Å, which ranks 0.04 J/m² behind: valence offset +0.07 eV, conduction offset +0.04 eV, dipole +0.45 eV and work of separation 3.29 J/m², with a bare ionisation energy of 6.21 eV for Lu₂O₃, a bare ionisation energy of 6.59 eV for Sc₂O₃ and Sc–O nearest across (its joined cell's furthest atom, of O, moved 0.08 Å)", "in the same DFT with Lu₂O₃ ending in LuO₃, Lu₃O₂ at 0.4 Å, O at 0.6 Å, Lu₃O₃ at 2.0 Å, which ranks 0.30 J/m² behind: valence offset −0.12 eV, conduction offset −0.15 eV, dipole +0.36 eV and work of separation 3.03 J/m², with a bare ionisation energy of 6.21 eV for Lu₂O₃ and Sc–O nearest across (its joined cell's furthest atom, of O, moved 0.29 Å)", "another pair of endings ties with the first, in this ranking or in the potential's alone, so its values could have come first"], "bonding": "shortest distance across 2.08 Å (Sc–O, the film's atom first); contacts within 1.17 times their covalent radii and 0.7 Å of both atoms' shortest: Sc–O 8.1 per nm² at 2.08–2.17 Å, O–Lu 8.1 per nm² at 2.16–2.22 Å", "structure": {"cell_A": [[8.868, 0.0, 0.0], [-2.956, 8.36, 0.0], [0.0, 0.0, 50.4]], "symbols": "O Lu O O Lu Lu O O Lu O Lu O O O Lu Lu O O O Lu O Lu O O Lu Lu O O Lu O Lu O O O Lu Lu O O O Lu O Lu O O Lu Lu O O Lu O Lu O O O Lu Lu O O O Lu O Lu O O Lu Lu O O Lu O Lu O O O Lu Lu O O O Lu O Lu O O Lu Lu O O Lu O Lu O O O Lu Lu O O O Lu Sc O O O Sc Sc O O O Sc O Sc O O Sc Sc O Sc O O Sc O O O Sc Sc O O O Sc O Sc O O Sc Sc O Sc O O Sc O O O Sc Sc O O O Sc O Sc O O Sc Sc O Sc O O Sc O O O Sc Sc O O O Sc O Sc O O Sc Sc O Sc O O Sc O O O Sc Sc O O O Sc O Sc O O Sc Sc O Sc O O Sc O O O Sc Sc O O O Sc O Sc O O Sc Sc O Sc O O", "substrate_atoms": 100, "positions_from_the_learned_potential_A": [[0.83, 4.13, 6.64], [4.18, 0.21, 6.87], [3.72, 2.29, 6.72], [6.44, 5.72, 6.86], [1.49, 2.15, 7.04], [4.46, 6.32, 7.08], [2.37, 6.75, 6.88], [8.2, 1.87, 7.23], [-1.2, 4.03, 7.22], [2.19, 0.01, 7.26], [1.67, 5.17, 8.31], [5.08, 7.59, 8.59], [5.08, 0.77, 8.65], [3.91, 5.05, 8.62], [4.25, 2.89, 8.72], [-1.66, 7.02, 8.64], [6.37, 3.28, 8.89], [2.0, 3.0, 8.92], [-0.44, 5.22, 8.88], [7.23, 1.23, 8.98], [-0.72, 8.26, 10.24], [4.23, 6.41, 10.37], [1.97, 6.21, 10.32], [-0.43, 2.23, 10.51], [-1.47, 4.19, 10.58], [1.47, 8.36, 10.6], [6.36, 6.13, 10.66], [3.94, 2.16, 10.82], [1.69, 1.96, 10.81], [6.63, 0.07, 10.92], [-1.28, 7.18, 12.17], [6.36, 3.13, 12.25], [3.93, 5.41, 12.25], [-0.45, 5.08, 12.33], [1.67, 5.5, 12.41], [7.59, 1.32, 12.41], [1.98, 3.36, 12.49], [0.83, 7.59, 12.57], [0.83, 0.77, 12.57], [4.24, 3.27, 12.65], [3.79, 8.36, 13.9], [7.19, 4.32, 13.98], [-2.25, 6.5, 13.98], [3.66, 1.77, 14.13], [4.43, 6.27, 14.22], [1.48, 2.09, 14.22], [-0.7, 2.41, 14.3], [2.25, 6.04, 14.45], [1.67, 8.22, 14.46], [5.08, 4.18, 14.54], [7.59, 0.91, 15.79], [2.12, 3.41, 15.87], [-0.83, 4.95, 15.87], [0.97, 0.82, 15.95], [-1.67, 7.04, 16.03], [4.24, 2.86, 16.03], [0.45, 7.46, 16.11], [4.94, 7.13, 16.19], [5.46, 1.05, 16.19], [1.28, 5.36, 16.27], [5.21, 4.09, 17.52], [1.28, 2.23, 17.6], [7.9, 2.05, 17.6], [2.51, 6.41, 17.75], [4.43, -0.0, 17.84], [-1.48, 4.18, 17.84], [3.4, 1.95, 17.92], [-1.98, 6.31, 18.07], [4.63, 6.13, 18.08], [0.7, 4.27, 18.16], [4.63, 3.0, 19.44], [0.45, 7.31, 19.5], [0.98, 1.23, 19.51], [5.46, 0.9, 19.6], [7.59, 1.32, 19.67], [1.67, 5.5, 19.68], [4.93, 7.54, 19.75], [6.74, 3.43, 19.83], [3.78, 4.95, 19.83], [-1.67, 7.45, 19.91], [0.84, 4.18, 21.18], [4.24, 0.14, 21.27], [3.68, 2.35, 21.28], [6.62, 5.94, 21.4], [1.48, 2.08, 21.51], [4.43, 6.26, 21.5], [2.24, 6.58, 21.59], [8.15, 1.84, 21.72], [-1.29, 4.04, 21.74], [-0.83, 8.36, 21.8], [1.67, 5.09, 23.11], [5.06, 7.58, 23.17], [5.05, 0.76, 23.2], [3.93, 5.04, 23.3], [4.24, 2.87, 23.36], [-1.68, 7.03, 23.31], [6.38, 3.31, 23.42], [1.99, 2.92, 23.51], [-0.46, 5.2, 23.5], [7.19, 1.19, 23.56], [1.07, 5.32, 43.56], [5.58, 1.27, 43.68], [5.06, 7.08, 43.76], [0.43, 7.31, 43.59], [-1.72, 7.07, 43.42], [4.18, 2.75, 43.45], [0.87, 0.68, 43.37], [-0.85, 5.0, 43.42], [2.18, 3.51, 43.53], [7.59, 0.72, 43.31], [5.03, 4.15, 42.34], [1.68, 8.21, 42.29], [2.3, 6.06, 42.16], [-0.72, 2.42, 42.02], [4.44, 6.24, 42.01], [1.4, 2.11, 42.08], [3.6, 1.75, 41.87], [7.15, 4.28, 41.73], [6.54, 6.42, 41.61], [3.88, 8.29, 41.64], [4.19, 3.33, 40.44], [0.86, 0.77, 40.42], [0.86, 7.59, 40.45], [2.0, 3.4, 40.32], [1.68, 5.51, 40.22], [7.65, 1.37, 40.25], [-0.4, 5.09, 40.21], [3.92, 5.37, 40.08], [6.32, 3.18, 40.09], [-1.23, 7.19, 40.02], [6.61, 0.15, 38.89], [1.71, 1.93, 38.82], [3.92, 2.1, 38.84], [6.36, 6.15, 38.67], [-1.46, 4.2, 38.59], [4.45, 0.02, 38.59], [-0.42, 2.26, 38.51], [4.23, 6.48, 38.36], [2.02, 6.3, 38.34], [-0.66, 8.25, 38.29], [7.18, 1.22, 37.13], [-0.41, 5.23, 37.07], [2.04, 2.98, 37.07], [6.36, 3.28, 36.96], [4.25, 2.88, 36.9], [-1.69, 7.02, 36.9], [3.93, 5.01, 36.83], [5.08, 0.82, 36.72], [5.07, 7.63, 36.73], [1.72, 5.08, 36.67], [2.09, 0.04, 35.51], [-1.22, 4.06, 35.44], [-0.65, 1.92, 35.45], [2.27, 6.63, 35.28], [1.49, 2.11, 35.2], [4.45, 6.29, 35.2], [6.63, 5.96, 35.13], [4.2, 0.17, 34.97], [3.63, 2.31, 34.96], [0.9, 4.19, 34.9], [-1.69, 7.5, 33.74], [3.83, 4.96, 33.68], [6.77, 3.4, 33.68], [4.97, 7.58, 33.57], [7.6, 1.35, 33.51], [1.72, 5.57, 33.51], [5.49, 0.94, 33.44], [0.95, 1.25, 33.34], [0.44, 7.35, 33.34], [4.68, 3.0, 33.28], [0.69, 4.33, 32.12], [4.66, 6.11, 32.05], [-1.99, 6.28, 32.06], [3.41, 1.97, 31.89], [4.45, 0.02, 31.82], [-1.46, 4.2, 31.82], [2.53, 6.44, 31.74], [1.28, 2.3, 31.58], [7.93, 2.12, 31.57], [5.25, 4.07, 31.51], [1.26, 5.4, 30.35], [5.5, 1.05, 30.29], [4.99, 7.16, 30.29], [0.45, 7.46, 30.19], [-1.66, 7.06, 30.12], [4.22, 2.84, 30.12], [0.98, 0.83, 30.06], [-0.83, 5.0, 29.95], [2.11, 3.45, 29.95], [7.63, 0.9, 29.89], [5.05, 4.22, 28.74], [1.73, 8.24, 28.68], [2.32, 6.1, 28.69], [-0.7, 2.44, 28.52], [4.44, 6.3, 28.44], [1.49, 2.11, 28.45], [3.67, 1.78, 28.38], [7.15, 4.34, 28.21], [6.58, 6.48, 28.2], [6.81, 0.01, 28.15], [4.22, 3.32, 27.0], [0.88, 0.77, 26.93], [0.82, 7.57, 26.95], [1.99, 3.41, 26.82], [1.68, 5.53, 26.77], [7.63, 1.38, 26.77], [-0.42, 5.11, 26.69], [3.89, 5.4, 26.58], [6.34, 3.17, 26.57], [-1.25, 7.18, 26.54], [6.61, 0.11, 25.41], [1.7, 1.93, 25.33], [3.9, 2.07, 25.37], [6.34, 6.14, 25.18], [-1.47, 4.2, 25.07], [4.44, 0.01, 25.11], [-0.4, 2.28, 25.02], [4.23, 6.46, 24.85], [2.01, 6.33, 24.85], [-0.65, 8.28, 24.76]], "relaxed_positions_A": [[0.83, 4.13, 6.64], [4.18, 0.21, 6.87], [3.72, 2.29, 6.72], [6.44, 5.72, 6.86], [1.49, 2.15, 7.04], [4.46, 6.32, 7.08], [2.37, 6.75, 6.88], [8.2, 1.87, 7.23], [-1.2, 4.03, 7.22], [2.19, 0.01, 7.26], [1.67, 5.17, 8.31], [5.08, 7.59, 8.59], [5.08, 0.77, 8.65], [3.91, 5.05, 8.62], [4.25, 2.89, 8.72], [-1.66, 7.02, 8.64], [6.37, 3.28, 8.89], [2.0, 3.0, 8.92], [-0.44, 5.22, 8.88], [7.23, 1.23, 8.98], [-0.72, 8.26, 10.24], [4.23, 6.41, 10.37], [1.97, 6.21, 10.32], [-0.43, 2.23, 10.51], [-1.47, 4.19, 10.58], [1.47, 8.36, 10.6], [6.36, 6.13, 10.66], [3.94, 2.16, 10.82], [1.69, 1.96, 10.81], [6.63, 0.07, 10.92], [-1.28, 7.18, 12.17], [6.36, 3.13, 12.25], [3.93, 5.41, 12.25], [-0.45, 5.08, 12.33], [1.67, 5.5, 12.41], [7.59, 1.32, 12.41], [1.98, 3.36, 12.49], [0.83, 7.59, 12.57], [0.83, 0.77, 12.57], [4.24, 3.27, 12.65], [3.79, 8.36, 13.9], [7.19, 4.32, 13.98], [-2.25, 6.5, 13.98], [3.66, 1.77, 14.13], [4.43, 6.27, 14.22], [1.48, 2.09, 14.22], [-0.7, 2.41, 14.3], [2.25, 6.04, 14.45], [1.67, 8.22, 14.46], [5.08, 4.18, 14.54], [7.59, 0.91, 15.79], [2.12, 3.41, 15.87], [-0.83, 4.95, 15.87], [0.97, 0.82, 15.95], [-1.67, 7.04, 16.03], [4.24, 2.86, 16.03], [0.45, 7.46, 16.11], [4.94, 7.13, 16.19], [5.46, 1.05, 16.19], [1.28, 5.36, 16.27], [5.21, 4.09, 17.52], [1.28, 2.23, 17.6], [7.9, 2.05, 17.6], [2.51, 6.41, 17.75], [4.43, 0.0, 17.84], [-1.48, 4.18, 17.84], [3.4, 1.95, 17.92], [-1.98, 6.31, 18.07], [4.63, 6.13, 18.08], [0.7, 4.27, 18.16], [4.63, 3.0, 19.41], [0.45, 7.31, 19.48], [0.97, 1.23, 19.49], [5.46, 0.9, 19.57], [7.59, 1.32, 19.64], [1.68, 5.51, 19.65], [4.94, 7.54, 19.73], [6.75, 3.41, 19.8], [3.79, 4.95, 19.81], [-1.68, 7.46, 19.88], [0.85, 4.18, 21.15], [4.23, 0.14, 21.22], [3.66, 2.33, 21.23], [6.61, 5.95, 21.37], [1.48, 2.09, 21.46], [4.43, 6.27, 21.46], [2.25, 6.59, 21.54], [8.17, 1.86, 21.68], [-1.27, 4.04, 21.69], [-0.84, 8.37, 21.76], [1.68, 5.09, 23.03], [5.06, 7.59, 23.1], [5.06, 0.77, 23.12], [3.93, 5.03, 23.22], [4.24, 2.86, 23.28], [-1.68, 7.03, 23.24], [6.37, 3.3, 23.35], [2.0, 2.94, 23.44], [-0.45, 5.21, 23.43], [7.18, 1.2, 23.49], [1.07, 5.32, 43.49], [5.58, 1.27, 43.61], [5.06, 7.08, 43.69], [0.43, 7.31, 43.51], [-1.72, 7.07, 43.35], [4.17, 2.75, 43.37], [0.87, 0.68, 43.29], [-0.85, 5.0, 43.35], [2.18, 3.51, 43.46], [7.59, 0.71, 43.24], [5.03, 4.15, 42.27], [1.68, 8.21, 42.22], [2.29, 6.06, 42.09], [-0.72, 2.42, 41.95], [4.44, 6.24, 41.94], [1.4, 2.11, 42.01], [3.6, 1.75, 41.8], [7.15, 4.28, 41.66], [6.54, 6.42, 41.54], [3.88, 8.28, 41.57], [4.18, 3.33, 40.37], [0.86, 0.77, 40.34], [0.86, 7.59, 40.38], [2.0, 3.4, 40.24], [1.68, 5.51, 40.15], [7.65, 1.37, 40.18], [-0.4, 5.09, 40.14], [3.91, 5.37, 40.01], [6.32, 3.18, 40.02], [-1.23, 7.19, 39.95], [6.6, 0.15, 38.82], [1.71, 1.93, 38.75], [3.92, 2.1, 38.76], [6.36, 6.15, 38.59], [-1.46, 4.2, 38.52], [4.45, 0.02, 38.52], [-0.42, 2.26, 38.44], [4.23, 6.47, 38.28], [2.02, 6.3, 38.27], [-0.67, 8.25, 38.21], [7.17, 1.22, 37.05], [-0.41, 5.23, 36.99], [2.03, 2.98, 37.0], [6.36, 3.28, 36.89], [4.25, 2.88, 36.83], [-1.69, 7.02, 36.82], [3.93, 5.0, 36.76], [5.08, 0.82, 36.65], [5.07, 7.63, 36.65], [1.71, 5.08, 36.59], [2.09, 0.03, 35.44], [-1.22, 4.06, 35.37], [-0.65, 1.92, 35.38], [2.27, 6.63, 35.21], [1.49, 2.11, 35.13], [4.45, 6.29, 35.13], [6.63, 5.96, 35.06], [4.2, 0.16, 34.9], [3.63, 2.3, 34.88], [0.89, 4.19, 34.83], [-1.69, 7.5, 33.67], [3.83, 4.96, 33.61], [6.77, 3.4, 33.61], [4.97, 7.58, 33.5], [7.6, 1.35, 33.44], [1.71, 5.57, 33.44], [5.49, 0.94, 33.37], [0.95, 1.25, 33.26], [0.44, 7.35, 33.27], [4.68, 3.0, 33.21], [0.69, 4.33, 32.05], [4.66, 6.11, 31.98], [-1.99, 6.28, 31.99], [3.41, 1.97, 31.82], [4.45, 0.02, 31.74], [-1.46, 4.2, 31.74], [2.53, 6.44, 31.67], [1.28, 2.29, 31.51], [7.93, 2.12, 31.5], [5.25, 4.07, 31.44], [1.26, 5.4, 30.28], [5.5, 1.05, 30.22], [4.99, 7.16, 30.22], [0.45, 7.46, 30.12], [-1.66, 7.06, 30.05], [4.22, 2.84, 30.05], [0.97, 0.82, 29.99], [-0.83, 5.0, 29.88], [2.11, 3.45, 29.88], [7.63, 0.9, 29.82], [5.05, 4.22, 28.68], [1.74, 8.24, 28.61], [2.32, 6.1, 28.62], [-0.7, 2.44, 28.44], [4.45, 6.29, 28.37], [1.49, 2.11, 28.37], [3.67, 1.78, 28.3], [7.15, 4.34, 28.13], [6.58, 6.48, 28.13], [6.81, 0.01, 28.07], [4.22, 3.32, 26.92], [0.88, 0.77, 26.85], [0.83, 7.57, 26.87], [2.0, 3.41, 26.75], [1.69, 5.53, 26.69], [7.63, 1.38, 26.69], [-0.42, 5.11, 26.61], [3.89, 5.41, 26.51], [6.34, 3.17, 26.51], [-1.24, 7.18, 26.46], [6.61, 0.12, 25.33], [1.71, 1.93, 25.24], [3.91, 2.08, 25.28], [6.35, 6.14, 25.1], [-1.47, 4.2, 24.99], [4.44, 0.02, 25.02], [-0.4, 2.28, 24.94], [4.23, 6.46, 24.76], [2.01, 6.33, 24.77], [-0.65, 8.28, 24.69]], "largest_force_eV_per_A": 0.069}, "notes_on_the_results": {"known_limit": "Where our DFT code holds a lanthanide's 4f shell in the core, it uses pslibrary's PAW files with an added f projector. That projector was set by agreement with VASP, so a repeat in VASP isn't wholly independent. ", "warnings": ["In the slab of Sc₂O₃, the elements' potentials have shifted from the bulk's by amounts that differ by 0.31 eV, and their mean places its edges."]}, "run_times": ["structure search with the learned potential PET-MAD and D3 (220 atoms): 672 s on 16 vCPUs (Intel Xeon).", "r²SCAN+rVV10 potentials and edges of a bulk crystal in our DFT code (40 atoms): 13 s on 16 vCPUs (AMD EPYC).", "HSE06 band edges of a bulk crystal in our DFT code (40 atoms): 102 s on 60 vCPUs (AMD EPYC).", "r²SCAN+rVV10 potentials and edges of a bulk crystal in our DFT code (40 atoms): 10 s on 16 vCPUs (Intel Xeon).", "HSE06 band edges of a bulk crystal in our DFT code (40 atoms): 41 s on 60 vCPUs (AMD EPYC).", "r²SCAN+rVV10 relaxation of a slab in our DFT code, 6 runs (100 to 220 atoms): 271 to 4,072 s each on 16 vCPUs (AMD EPYC, Intel Xeon).", "r²SCAN+rVV10 single point of a slab in our DFT code, 3 runs (220 atoms): 686 to 1,004 s each on 60 vCPUs (AMD EPYC, Intel Xeon).", "r²SCAN+rVV10 single point of a slab in our DFT code, 2 runs (100 atoms): 358 to 381 s each on 16 vCPUs (AMD EPYC).", "r²SCAN+rVV10 relaxation of a slab in our DFT code, 2 runs (120 atoms): 81 to 95 s each on 16 vCPUs (AMD EPYC, Intel Xeon).", "r²SCAN+rVV10 single point of a slab in our DFT code, 2 runs (120 atoms): 142 to 170 s each on 16 vCPUs (AMD EPYC)."]}